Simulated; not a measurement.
{"formula": "Zn2(OH)3Cl", "space_group": "Pnma", "property": "band gap", "method": {"name": "HSE06, without phonons or spin–orbit coupling, but for the values that name the coupling", "program": "dft", "known_error": "In our tests on crystals other than halides to which it gave 4 to 6 eV, HSE06 missed 14 measured band gaps by 0.4 eV on average, nearly always too narrow, and 28 edges of absorption by as much, either way."}, "values": {"band_gap_eV": 4.77, "gap_type": "direct", "valence_top_at": "Γ", "conduction_bottom_at": "Γ", "least_direct_gap_eV": 4.77, "band_gap_with_spin_orbit_eV": 4.76}, "structure": {"cell": {"a": 6.221, "b": 6.891, "c": 9.203}, "sites": [["Zn", "4a", 0, 0, 0], ["Zn", "4c", 0.2034, 0.25, 0.2442], ["O", "4c", 0.1786, 0.25, 0.0175], ["O", "8d", 0.0516, 0.5565, 0.7844], ["H", "4c", 0.3183, 0.25, 0.9715], ["H", "8d", 0.0658, 0.0546, 0.7211], ["Cl", "4c", 0.1846, 0.25, 0.5398]], "relaxed_in": "r²SCAN", "starting_structure": "a guess, made by putting other elements into another crystal's structure, and relaxing or resizing it with learned potentials"}, "ground_state": {"method": "r²SCAN", "program": "dft", "energy_above_hull_meV_per_atom": 0, "band_gap_eV": 3.44, "magnetic_order": "none"}, "notes_on_the_results": {"notes": ["The gap with spin–orbit coupling is HSE06's, less the 0.01 eV that the coupling takes from the gap in r²SCAN on this structure."]}, "run_times": {"this_property": ["HSE06 single point with band energies (36 atoms, 18 k-points, bands at 6 k-points): 19 s on 16 vCPUs (Intel Xeon).", "r²SCAN+SOC single point with band energies (36 atoms, 24 k-points, with a search for the band edges over many further k-points): 28 s on 16 vCPUs (Intel Xeon).", "Together these used 13 vCPU-minutes.", "Of these, the runs added for a study of the band edges with spin–orbit coupling (methods run: r²SCAN+SOC) used 7.5 vCPU-minutes.", "A calculation may also rest on runs that weren't added for it."]}}